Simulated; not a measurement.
{"formula": "LuOAt", "space_group": "P4/nmm", "property": "Bader charges", "method": {"name": "r²SCAN+rVV10, with Bader's analysis of the density", "program": "our DFT code", "known_error": "In our tests on over 100 crystals, our DFT code's and VASP's mean charges of an element differed by 0.01 e in the median, and by about 0.3 e at most, in perchlorates, where our DFT code's match a calculation with all the electrons."}, "notes": ["A Bader charge is not an oxidation state: in a salt it's usually smaller, and in an alloy it also counts how the atoms share the space.", "Our own script averages the atoms' charges, and gives any maximum of the density on a bond between two like atoms of a non-metal or metalloid to those atoms.", "The values leave out spin–orbit coupling.", "The remaining notes are on the crystal's structure and ground state.", "Nearly all the compounds of At from which the hull is built are copies of like elements' compounds, so a missing competing phase is likelier than usual.", "Spin–orbit coupling, left out unless a result names it, is strong in At. In our r²SCAN tests it raised four astatides' formation energies by 0.2 eV per At atom, lowered KAtF₄'s by as much, and narrowed the astatides' gaps by up to 0.9 eV.", "The gap in r²SCAN+rVV10 is typically 20 to 30% too narrow, by our tests.", "With spin–orbit coupling a gap in r²SCAN+rVV10 is usually too narrow, so it needn't be nearer the real one than the gap without."], "structure": {"origin_choice": 2, "cell": {"a": 3.887, "c": 9.427}, "sites": [["Lu", "2c", 0.25, 0.25, 0.1103], ["O", "2a", 0.75, 0.25, 0], ["At", "2c", 0.25, 0.25, 0.6788]], "relaxed_in": "r²SCAN+rVV10", "starting_structure": "a guess, made by putting other elements into another crystal's structure, with its cell estimated from like compounds, by learned potentials and a fit to DFT's volumes"}, "values": {"mean_charges_e": {"Lu": 2.11, "O": -1.43, "At": -0.68}, "mean_basin_volumes_Å3": {"Lu": 13.4, "O": 12.5, "At": 45.3}}, "ground_state": {"method": "r²SCAN+rVV10", "program": "our DFT code", "energy_above_hull_meV_per_atom": 0, "magnetic_order": "none"}, "run_times": {"this_property": ["Our DFT code, r²SCAN+rVV10 single point with Bader charges (6 atoms, 256 k-points): 20 s on 4 vCPUs (Intel Xeon)."]}}